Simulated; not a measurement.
{"formula": "Mg4Ir7Sb6", "space_group": "Im-3m", "property": "Bader charges", "method": {"name": "r²SCAN, with Bader's analysis of the density", "program": "our DFT code", "known_error": "In our tests on over 100 crystals, our DFT code's and VASP's mean charges of an element differed by 0.01 e in the median, and by about 0.3 e at most, in perchlorates, where our DFT code's match a calculation with all the electrons."}, "notes": ["Sites are numbered by element in the order of the structure's list, and are given only where an element's atoms differ by 0.05 e or more.", "A Bader charge is not an oxidation state: in a salt it's usually smaller, and in an alloy it also counts how the atoms share the space.", "Our own script averages the atoms' charges, and gives any maximum of the density on a bond between two like atoms of a non-metal or metalloid to those atoms.", "Electrons between the atoms, as in an electride, count as an atom's unless the density has a maximum there.", "The values leave out spin–orbit coupling."], "values": {"mean_charges_e": {"Mg": 1.66, "Ir": -1.11, "Sb": 0.19}, "charges_of_unlike_sites_e": {"Ir1": -0.92, "Ir2": -1.14}, "mean_basin_volumes_Å3": {"Mg": 6.0, "Ir": 22.6, "Sb": 21.3}}, "structure": {"cell": {"a": 8.523}, "sites": [["Mg", "8c", 0.25, 0.25, 0.25], ["Ir", "2a", 0, 0, 0], ["Ir", "12d", 0.25, 0, 0.5], ["Sb", "12e", 0.3132, 0, 0]], "relaxed_in": "r²SCAN", "starting_structure": "a guess, made by putting other elements into another crystal's structure, and relaxing or resizing it with learned potentials"}, "ground_state": {"method": "r²SCAN", "program": "our DFT code", "energy_above_hull_meV_per_atom": 64, "magnetic_order": "none"}, "run_times": {"this_property": ["Our DFT code, r²SCAN single point with Bader charges (17 atoms, 7×7×7 k-mesh): 73 s on 4 vCPUs (Intel Xeon)."]}}